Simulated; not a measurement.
{"material": "amorphous Si₇₉Mg₂₁ oxynitride with 8% N", "family": "silicate, aluminate and oxynitride glasses", "design": {"Al": 0, "Mg": 21, "Sr": 0, "La": 0, "Y": 0, "Sc": 0, "Ta": 0, "Ti": 0, "nitrogen": 8}, "nominal_atomic_percent": {"Si": 29.03, "Mg": 7.72, "O": 58.19, "N": 5.06}, "method": "One small cell of this glass, which a learned potential quenched from the melt. r²SCAN in the DFT code relaxed the atoms without spin, in a cell whose volume the potential had set, and HSE06 was run on the result. A gap lies between a cell's highest filled and lowest empty levels at Γ, so tail and defect states count. The formation energy is from the elements' crystals and O₂ and N₂ molecules, with no correction. The quench is many orders of magnitude faster than any real melt's, and the glass has no hydrogen or pores, so a deposited film may be denser or lighter. This composition may crystallise, unmix or lose nitrogen when it is really melted.", "check_against_measurements": "None of these values has been checked against measurements.", "atoms_in_the_cell": {"Mg": 6, "N": 4, "O": 46, "Si": 23}, "shows_crystalline_order": false, "formation_energy_ev_per_atom": -2.736, "r2scan_gap_ev": 4.665, "hse06_gap_ev": 5.795, "relaxation": {"converged": true, "steps": 8, "energy_change_ev": -0.125, "largest_force_left_ev_per_angstrom": 0.034}, "structure_from_the_learned_potential": {"cubic_cell_side_angstrom": 10.276, "positions_angstrom": {"Mg": [[0.268, 0.773, 8.801], [8.044, 0.243, 6.219], [1.936, 3.236, 3.939], [3.324, 2.907, 8.032], [2.025, 0.335, 4.191], [4.033, 4.71, 5.725]], "N": [[1.831, 8.413, 1.382], [7.158, 2.8, 0.17], [9.379, 4.513, 0.687], [10.179, 7.37, 3.399]], "O": [[4.571, 8.014, 7.813], [8.167, 5.571, 8.81], [7.836, 3.395, 2.777], [1.558, 1.853, 5.27], [9.611, 1.954, 1.431], [0.412, 5.076, 8.402], [6.014, 5.197, 3.451], [8.562, 5.378, 4.303], [8.441, 0.547, 9.458], [1.475, 0.677, 0.41], [2.503, 4.475, 6.915], [6.904, 7.093, 7.162], [3.58, 4.26, 3.81], [9.677, 1.081, 6.829], [1.399, 5.942, 0.992], [0.056, 3.578, 6.333], [1.571, 1.965, 7.929], [7.028, 1.939, 7.614], [0.656, 5.833, 5.527], [7.027, 3.539, 5.336], [7.933, 8.194, 9.327], [4.761, 3.052, 6.59], [4.926, 4.149, 1.381], [3.411, 6.959, 9.935], [9.494, 7.278, 7.318], [1.961, 7.405, 7.694], [9.131, 2.992, 8.796], [0.422, 9.706, 3.347], [3.787, 0.051, 4.729], [9.346, 9.026, 1.125], [5.857, 8.903, 5.716], [1.788, 1.684, 2.782], [3.77, 6.348, 2.196], [5.881, 9.851, 3.223], [4.019, 9.832, 1.269], [0.305, 9.223, 8.53], [5.386, 1.639, 1.675], [1.474, 3.347, 0.925], [2.931, 9.39, 9.258], [6.714, 9.726, 0.792], [8.558, 9.214, 4.973], [4.78, 6.41, 5.715], [0.775, 8.737, 5.787], [0.548, 4.636, 3.109], [4.529, 2.644, 9.526], [6.272, 1.058, 5.404]], "Si": [[5.413, 2.83, 0.546], [0.278, 8.535, 2.133], [5.505, 0.04, 1.73], [2.681, 6.907, 1.11], [7.326, 4.388, 3.967], [0.624, 4.638, 1.421], [8.446, 3.158, 1.302], [2.587, 9.704, 0.525], [10.105, 5.816, 4.113], [0.654, 2.066, 6.569], [5.332, 10.081, 4.741], [8.136, 9.42, 0.075], [6.202, 2.476, 6.253], [0.562, 8.215, 7.357], [3.205, 7.912, 8.623], [7.816, 2.059, 9.057], [8.131, 7.071, 8.169], [4.554, 4.982, 2.715], [9.37, 4.575, 9.216], [0.944, 4.849, 6.846], [9.974, 8.724, 4.542], [0.985, 1.872, 1.436], [5.477, 7.542, 6.541]]}}, "structure_relaxed_by_dft": {"cubic_cell_side_angstrom": 10.276, "positions_angstrom": {"Mg": [[0.245, 0.79, 8.781], [8.052, 0.246, 6.12], [2.0, 3.19, 3.913], [3.32, 2.85, 8.026], [2.01, 0.318, 4.25], [4.032, 4.72, 5.729]], "N": [[1.845, 8.429, 1.389], [7.155, 2.792, 0.175], [9.39, 4.511, 0.676], [10.189, 7.367, 3.407]], "O": [[4.597, 7.994, 7.842], [8.172, 5.569, 8.795], [7.849, 3.404, 2.768], [1.477, 1.87, 5.243], [9.644, 1.967, 1.446], [0.424, 5.063, 8.399], [6.029, 5.212, 3.425], [8.56, 5.379, 4.307], [8.44, 0.552, 9.451], [1.477, 0.694, 0.377], [2.481, 4.442, 6.881], [6.929, 7.116, 7.152], [3.62, 4.25, 3.804], [9.649, 1.054, 6.815], [1.39, 5.956, 0.988], [10.259, 3.579, 6.351], [1.531, 1.972, 7.898], [7.01, 1.977, 7.62], [0.654, 5.811, 5.514], [6.986, 3.544, 5.309], [7.942, 8.194, 9.334], [4.741, 3.04, 6.585], [4.921, 4.154, 1.355], [3.398, 6.966, 9.942], [9.519, 7.282, 7.33], [1.979, 7.435, 7.69], [9.144, 2.978, 8.81], [0.4, 9.703, 3.366], [3.774, 0.121, 4.81], [9.358, 9.034, 1.128], [5.819, 8.913, 5.734], [1.85, 1.622, 2.758], [3.763, 6.344, 2.201], [5.834, 9.838, 3.246], [4.027, 9.871, 1.25], [0.316, 9.248, 8.533], [5.396, 1.658, 1.721], [1.517, 3.359, 0.973], [2.938, 9.402, 9.243], [6.729, 9.749, 0.82], [8.541, 9.136, 4.97], [4.801, 6.402, 5.732], [0.773, 8.766, 5.797], [0.548, 4.634, 3.102], [4.521, 2.565, 9.546], [6.284, 1.059, 5.405]], "Si": [[5.403, 2.813, 0.557], [0.288, 8.538, 2.146], [5.51, 0.056, 1.752], [2.689, 6.91, 1.117], [7.325, 4.397, 3.959], [0.632, 4.644, 1.421], [8.455, 3.152, 1.294], [2.6, 9.724, 0.506], [10.104, 5.807, 4.104], [0.593, 2.073, 6.556], [5.299, 10.09, 4.764], [8.138, 9.421, 0.082], [6.179, 2.48, 6.246], [0.575, 8.237, 7.374], [3.22, 7.92, 8.625], [7.805, 2.065, 9.048], [8.146, 7.073, 8.162], [4.569, 4.981, 2.701], [9.374, 4.574, 9.202], [0.923, 4.813, 6.831], [9.979, 8.711, 4.557], [1.024, 1.868, 1.441], [5.485, 7.541, 6.548]]}}, "run_times": ["a learned potential's quench at 7 K/ps in LAMMPS, 4 melts to a run, 4 runs (400 atoms): 4,902 to 4,973 s each on 4 vCPUs (AMD EPYC).", "a learned potential's quench of 6 small cells in LAMMPS (79 atoms): 225 s on 4 vCPUs (AMD EPYC).", "r²SCAN relaxation, 6 runs (79 atoms): 14 to 69 s each on 16 vCPUs (AMD EPYC, Intel Xeon).", "r²SCAN single point, 6 runs (79 atoms): 6 to 14 s each on 16 vCPUs (AMD EPYC, Intel Xeon).", "HSE06 single point, 6 runs (79 atoms): 14 to 55 s each on 16 vCPUs (AMD EPYC, Intel Xeon)."]}